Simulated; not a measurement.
{"property": "segregation of a dopant, solute or vacancy to a planar fault", "host": "RuAl", "host_structure": "B2", "fault": "antiphase boundary on (1 1 0), with a shift of 1/2[1 -1 1]", "guest": "Nb on a site of Al", "series": ["Guests on sites of Al at the antiphase boundary on (1 1 0), with a shift of 1/2[1 -1 1] in B2 RuAl"], "definition": "A segregation energy is that of the cell with the guest at a site, less that with it at the reference, 11.6 Å from the fault's middle. A negative one means that the fault binds the guest. As the clean fault relaxed, its two sides moved 0.6 Å sideways from the ideal structure's.", "method": "r²SCAN, with plane waves and PAW, in a fixed periodic cell of 132 sites, in which the faults lie 23 Å apart and the guest 8.4 Å from its images. The learned potential PET-MAD, which knows no charge, relaxed 15 starts, with the guest or its neighbours pushed off each site. r²SCAN relaxed every atom, from each ideal site, keeping each start's symmetry. The plane waves faded out smoothly about a cutoff of 450 eV, with Gaussian smearing of 0.2 eV, and energies are taken to zero width. It was relaxed on 3×3×1 k-points, and its energy is on 9×8×2. The DFT code's search for lower electronic states ran on each final structure, on the coarser mesh, and included magnetic ones. PBEsol and RPBE repeated the main sites as single points on r²SCAN's structures, at 360 and 360 eV. The structures were scaled by 0.998 for PBEsol and 1.013 for RPBE, which brings the pure host to that functional's own volume. There is no spin–orbit coupling, and no vibration or temperature. Neighbours are listed out to 3.15 Å, or to 1.22 times the nearest one's distance if that is more.", "known_errors": "These segregation energies haven't been checked against measurements. Wider or longer cells, or denser k-meshes, moved the energies of ten substitutional solutes in nonmagnetic elemental metals by 0.005 eV (5%) on average, and at most by 0.02. Larger cells weren't tried in compounds. A search with three times the starts and no symmetry changed one of 13 cases drawn at random, none of them an interstitial, by over 0.01 eV. That was Ni in TiN, by 0.06, which can leave its site in several directions. A metal's expansion is an estimate, corrected by the finer mesh's stress and a guessed stiffness, and can differ by 0.05 Å from its relaxed structure's.", "segregation_energy_on_the_site_nearest_the_fault's_middle_eV": {"r2SCAN": 0.109, "PBEsol": 0.082, "RPBE": 0.102}, "agreement": "The methods agree on the sign. They span 0.027, or 28% of their mean size.", "lowest_site_near_the_fault": {"height_ang": -5.28, "segregation_energy_eV": {"r2SCAN": -0.001, "PBEsol": 0.004, "RPBE": 0.006}}, "sites": [{"height_ang": -1.13, "segregation_energy_eV": {"r2SCAN": 0.109, "PBEsol": 0.082, "RPBE": 0.102}, "r2SCAN": {"without_the_guest": {"neighbours_ang": "2 Ru at 2.525, 2 Ru at 2.578, 2 Ru at 2.598, 1 Ru at 2.761, 2 Al at 2.876, 1 Al at 2.922, 1 Al at 2.974, 2 Al at 2.983"}, "neighbours_ang": "2 Ru at 2.567, 2 Ru at 2.589, 2 Ru at 2.634, 1 Ru at 2.811, 1 Al at 2.880, 1 Al at 2.886, 1 Al at 2.975, 2 Al at 3.002, 1 Al at 3.033", "move_off_the_site_ang": 0.06, "bader_charge_e": 1.22, "segregation_on_the_coarser_mesh_eV": 0.129}}, {"height_ang": -3.19, "segregation_energy_eV": {"r2SCAN": 0.175, "PBEsol": 0.162, "RPBE": 0.154}, "r2SCAN": {"without_the_guest": {"neighbours_ang": "2 Ru at 2.574, 4 Ru at 2.583, 2 Ru at 2.670, 1 Al at 2.922, 1 Al at 2.965, 2 Al at 2.976, 2 Al at 2.983"}, "neighbours_ang": "2 Ru at 2.577, 4 Ru at 2.617, 1 Ru at 2.740, 1 Ru at 2.746, 2 Al at 2.971, 1 Al at 2.990, 2 Al at 2.996, 1 Al at 3.018", "move_off_the_site_ang": 0.05, "segregation_on_the_coarser_mesh_eV": 0.184}}, {"height_ang": -5.28, "segregation_energy_eV": {"r2SCAN": -0.001, "PBEsol": 0.004, "RPBE": 0.006}, "r2SCAN": {"without_the_guest": {"neighbours_ang": "4 Ru at 2.583, 4 Ru at 2.588, 1 Al at 2.965, 2 Al at 2.979, 3 Al at 2.984"}, "neighbours_ang": "6 Ru at 2.618, 2 Ru at 2.643, 4 Al at 2.991, 1 Al at 3.001, 1 Al at 3.007", "move_off_the_site_ang": 0.02, "segregation_on_the_coarser_mesh_eV": -0.016}}, {"height_ang": -9.5, "segregation_energy_eV": {"r2SCAN": 0.001}, "r2SCAN": {"without_the_guest": {"neighbours_ang": "8 Ru at 2.583, 4 Al at 2.983, 2 Al at 2.987"}, "neighbours_ang": "4 Ru at 2.620, 3 Ru at 2.625, 1 Ru at 2.630, 2 Al at 2.992, 4 Al at 3.001", "move_off_the_site_ang": 0.0, "segregation_on_the_coarser_mesh_eV": -0.004}}, {"height_ang": -11.61, "role": "the reference", "stands_at_eV": 0.0, "r2SCAN": {"without_the_guest": {"neighbours_ang": "8 Ru at 2.584, 6 Al at 2.982"}, "neighbours_ang": "6 Ru at 2.622, 2 Ru at 2.628, 2 Al at 2.991, 4 Al at 3.000", "move_off_the_site_ang": 0.0}}], "relaxation_volume_at_the_reference_from_the_cell's_pressure_r2SCAN_ang3": 5.3, "clean_fault_r2SCAN": {"energy_mJ_per_m2": 610, "expansion_along_the_normal_ang": 0.17, "volume_for_each_site_ang3": 13.37}, "perfect_crystal_r2SCAN": {"space_group": "Pm-3m (221)", "unstrained_cell_to_which_the_indices_refer": {"a_ang": 2.983, "b_ang": 2.983, "c_ang": 2.983, "alpha": 90.0, "beta": 90.0, "gamma": 90.0}, "bulk_modulus_at_fixed_shape_and_sites_GPa": 220}, "structures_r2SCAN": {"about": "The atoms are those nearest the guest, in Å from it, with z along the fault's normal.", "cell_ang": [[0.0, 8.438, 0.0], [-8.95, 0.0, 0.0], [-1.492, 0.559, 23.374]], "at_a_height_of_-1.13_ang": ["Nb 0.000 0.000 0.000", "Ru 1.494 -0.050 -2.084", "Ru -1.501 -0.051 -2.083", "Ru -1.519 2.094 0.096", "Ru 1.520 2.093 0.096", "Ru 1.500 -2.160 0.131", "Ru -1.503 -2.160 0.130", "Ru -0.007 -1.652 2.274", "Al 1.500 0.441 2.419", "Al -1.514 0.441 2.418", "Al -0.004 2.076 -2.131", "Al 3.002 -0.026 -0.025", "Al -3.003 -0.024 -0.023", "Al -0.003 -2.187 -2.102", "Ru -0.007 2.532 2.205", "Ru 2.978 -1.663 2.233", "Ru -2.993 -1.663 2.233", "Al 0.000 4.197 -0.029", "Al 3.001 2.056 -2.119", "Al -3.005 2.056 -2.118", "Al -0.002 -0.054 -4.214", "Al 2.986 -2.170 -2.104", "Al -2.990 -2.171 -2.104", "Ru -0.006 0.461 4.442", "Ru 2.975 2.566 2.215", "Ru -2.992 2.564 2.215", "Al 1.473 -3.783 2.377", "Al -1.489 -3.784 2.379"], "at_the_reference": ["Nb 0.000 0.000 0.000", "Ru 1.516 -2.137 -0.001", "Ru 1.516 2.137 0.000", "Ru -1.516 -2.137 0.000", "Ru -1.516 2.137 0.001", "Ru -1.512 -0.002 2.145", "Ru 1.512 0.002 -2.145", "Ru 1.518 -0.002 2.146", "Ru -1.518 0.002 -2.146", "Al 2.991 0.000 0.001", "Al -2.991 0.000 -0.001", "Al -0.002 -2.120 -2.121", "Al 0.002 2.120 2.121", "Al 0.002 -2.123 2.119", "Al -0.002 2.123 -2.119", "Al 0.000 4.219 0.000", "Al 2.994 -2.115 -2.121", "Al 2.992 2.118 -2.121", "Al -2.992 -2.118 2.121", "Al -2.994 2.115 2.121", "Al 2.998 2.115 2.121", "Al -2.998 -2.115 -2.121", "Al 2.996 -2.118 2.120", "Al -2.996 2.118 -2.120", "Al 0.002 -0.001 4.241", "Al -0.002 0.001 -4.241"]}, "run_times": ["r²SCAN relaxation of the perfect crystal, in the DFT code (2 atoms): 15 s on 8 vCPUs (AMD EPYC).", "a search of a boundary's structures on the learned potential PET-MAD (22 atoms): 35 s on 16 vCPUs (Intel Xeon).", "r²SCAN relaxation of a fault, with single points of it and of the perfect crystal, in the DFT code (22 atoms): 581 s on 16 vCPUs (AMD EPYC).", "a search of a guest's sites and forms on the learned potential PET-MAD (132 atoms): 39 s on 16 vCPUs (Intel Xeon).", "r²SCAN runs of the wide cell without a guest, in the DFT code, 2 runs (132 atoms): 298 to 456 s each on 16 vCPUs (AMD EPYC).", "r²SCAN relaxation and single point of a guest at one site, in the DFT code, 5 runs (132 atoms): 902 to 2,450 s each on 16 vCPUs (AMD EPYC, Intel Xeon).", "PBEsol search for the perfect crystal's volume, in the DFT code (2 atoms): 6 s on 8 vCPUs (AMD EPYC).", "PBEsol single points on r²SCAN's structures, in the DFT code, 4 runs (132 atoms): 411 to 610 s each on 16 vCPUs (AMD EPYC, Intel Xeon).", "RPBE search for the perfect crystal's volume, in the DFT code (2 atoms): 9 s on 8 vCPUs (AMD EPYC).", "RPBE single points on r²SCAN's structures, in the DFT code, 4 runs (132 atoms): 498 to 1,427 s each on 16 vCPUs (AMD EPYC, Intel Xeon)."]}